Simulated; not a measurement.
{"formula": "Sc6Mg5Ge", "space_group": "Cmmm", "property": "Bader charges", "method": {"name": "r²SCAN, with Bader's analysis of the density", "program": "our DFT code", "known_error": "In our tests on over 100 crystals, our DFT code's and VASP's mean charges of an element differed by 0.01 e in the median, and by about 0.3 e at most, in perchlorates, where our DFT code's match a calculation with all the electrons."}, "notes": ["Sites are numbered by element in the order of the structure's list, and are given only where an element's atoms differ by 0.05 e or more.", "A Bader charge is not an oxidation state: in a salt it's usually smaller, and in an alloy it also counts how the atoms share the space.", "Our own script averages the atoms' charges, and gives any maximum of the density on a bond between two like atoms of a non-metal or metalloid to those atoms.", "Electrons between the atoms, as in an electride, count as an atom's unless the density has a maximum there."], "caution": "Some of these results are doubtful; see the notes after them.", "values": {"mean_charges_e": {"Sc": 0.99, "Mg": null, "Ge": -2.69}, "charges_of_unlike_sites_e": {"Sc1": 1.05, "Sc2": 0.96}, "mean_basin_volumes_Å3": {"Sc": 17.0, "Mg": 22.7, "Ge": 38.2}, "electrons_outside_the_atoms_per_formula_unit": null}, "structure": {"cell": {"a": 5.027, "b": 15.135, "c": 6.979}, "sites": [["Sc", "4k", 0, 0, 0.2635], ["Sc", "8n", 0, 0.3422, 0.258], ["Mg", "2b", 0.5, 0, 0], ["Mg", "4i", 0, 0.1693, 0], ["Mg", "4j", 0, 0.1767, 0.5], ["Ge", "2c", 0.5, 0, 0.5]], "relaxed_in": "r²SCAN", "starting_structure": "a guess, made by putting other elements into a known structure and scaling its cell"}, "ground_state": {"method": "r²SCAN", "program": "our DFT code", "energy_above_hull_meV_per_atom": 62, "magnetic_order": "antiferromagnetic", "kind_of_order_is_decided_in_this_method": false}, "notes_on_the_results": {"notes": ["The density has maxima away from the nuclei, whose 1.48 electrons per formula unit belong to no atom.", "Some are so faint that a small change of the density could remove them. Mg has −0.36 e with them and about −0.65 without, so its charge is not settled.", "The basins leave out 5% of the cell, where the density is under 0.001 electrons per bohr³ or belongs to no atom.", "The remaining notes are on the crystal's structure and ground state.", "The magnetic order is undecided, since the lowest states are too close to rank with confidence. Only some starts reach its moments, and DFT often gives such a metal moments that the real one lacks, so this one's may not be real.", "In its magnetic order, a distortion strains the crystal by up to 0.6%, which is averaged out in the structure that is given."]}, "run_times": {"this_property": ["Our DFT code, r²SCAN single point with Bader charges (24 atoms, 192 k-points, spin-polarised): 3.0 min on 16 vCPUs (AMD EPYC)."]}}